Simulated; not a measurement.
{"property": "how strain changes a point defect's energies", "host": "4H-SiC", "formula": "SiC", "defect": "an interstitial C paired with an interstitial H", "symbol": "C_i–H_i", "method": "Plane-wave PAW DFT, in a supercell of 400 sites with one k-point at Γ, Gaussian smearing of 0.01 eV and no symmetry, at 0 K and without vibrations, dispersion or spin–orbit coupling. Each charge starts from its own lowest site, structure and spin, which a search of many sites, rebonded shapes and random moves had found in r²SCAN and HSE06, without strain and with an older build. HSE06 relaxed the atoms to 0.005 eV/Å without strain, and to 0.01 at each strain of the series. DD-r²SCAN and r²SCAN each moved the atoms again, without strain. Each method has its own lattice and elastic constants, and its cutoff's middle is 510 eV in HSE06, 570 eV in DD-r²SCAN and 570 eV in r²SCAN. DD-r²SCAN is a dielectric-dependent global hybrid on r²SCAN, whose 15.1% of exact exchange is the inverse of r²SCAN's optical permittivity. G₀W₀ gives only the slope of the host's gap, on r²SCAN's orbitals and lattice and among 6×6×2 k-points. Each relaxed cell was searched for lower electronic states, with an open shell's net spin held. A strained one starts from the unstrained structure and magnetic order, so another form may come lower under strain. Dipoles come from the stress less the perfect supercell's, averaged over the defect's own symmetry. Charged formation energies have Kumagai and Oba's correction, with r²SCAN's static permittivity and its slope in the strain. Their dipoles take the band edge's own slope, in place of the program's estimated offset.", "known_error": "Against measurements, and as a share of their mean size, HSE06 missed the volumes of 12 dopants in Si, Ge, GaAs and diamond by 20% on average, the pressure shifts of 16 levels in Si, Ge, GaAs and InP by 19%, and the traceless dipoles of 6 defects in Si and diamond by 26%, with every clear sign right. Most of those levels' shifts are largely the band's own. No other host was checked, and so no oxide or nitride.", "definitions": "Strain and stress are positive in tension. The conventional cell's a lies along x and its b in the plane of x and y, and tensors are listed as xx, yy, zz, yz, xz and xy. The elastic dipole is minus the formation energy's slope in the strain, with the atoms' chemical potentials fixed. The relaxation volume is that energy's slope in the pressure, where 1 Å³ is 6.24 meV/GPa. It's the crystal's change of volume at a fixed number of sites. An atom's listed neighbours are only its nearest, and may leave out bonds that are over about a tenth longer. A charged defect's values depend on where its electrons go, and have the Fermi level tied to the valence band's top unless they name the conduction band. Where a strain splits either edge, dipoles and slopes take its mean, while the series takes the highest valence state and the lowest conduction one. Under biaxial strain the crystal is a film on the named plane with a free face, and under uniaxial stress a bar along the named direction with free sides, both by linear elasticity. Slopes are for the printed orientation under each equivalent plane or direction. The series takes at each sign the one that lowers the energy most, as if the defect could turn. Each charge is oriented and turned by itself, so the difference of two charges' printed slopes needn't be a level's. The values hold only for the printed form and its copies under the host's symmetry. Any form on an unlike site or along an unlike bond (basal instead of along c, or the reverse) wasn't strained, though it can lie close in energy and have slopes of the other sign.", "notes": [], "host_crystal": {"space_group": "P6_3mc", "a_b_c_Å": {"HSE06": [3.073, 3.073, 10.056], "DD-r²SCAN": [3.069, 3.069, 10.048], "r²SCAN": [3.078, 3.078, 10.077]}, "volume_per_atom_Å3": {"HSE06": 10.28, "DD-r²SCAN": 10.25, "r²SCAN": 10.33}, "bulk_modulus_GPa": {"HSE06": 232, "DD-r²SCAN": 235, "r²SCAN": 227}, "elastic_constants_in_HSE06_GPa": {"C11": 528, "C12": 115, "C13": 57, "C33": 577, "C44": 171, "C66": 207}, "band_gap_eV": {"HSE06": 3.15, "DD-r²SCAN": 3.51, "r²SCAN": 2.61}, "gap_under_pressure_meV_per_GPa": {"HSE06": 2.3, "DD-r²SCAN": 3.0, "r²SCAN": 2.3, "G₀W₀": 4.4}, "dipole_to_add_per_unit_charge_for_the_conduction_band_in_HSE06_eV": [-2.6, -2.6, 6.8, 0.0, 0.0, 0.0]}, "states": [{"charge": 1, "net_spin_μB": 0, "structure_in_HSE06": {"point_group_within_0.1_Å": "m", "in_words": "One H lies between the sites, with 1 C at 1.09 Å. One C has 1 C at 1.34 Å and 2 Si at 1.81 to 1.84 Å, and lies 0.59 Å from a site of C, which in the perfect crystal has 4 neighbours at a mean 1.88 Å. One C has 1 H at 1.09 Å, 1 C at 1.34 Å and 2 Si at 1.86 Å, and lies 0.79 Å from a site of C, which in the perfect crystal has 4 neighbours at a mean 1.88 Å. The host's other largest moves are Si by 0.31 Å, Si by 0.30 Å and Si by 0.30 Å.", "nearest_atoms_Å": ["C -0.93 -0.54 -0.01", "C 0.16 0.09 0.42", "H 0.77 0.45 -0.41", "Si -2.24 -1.29 0.99", "Si -0.65 -0.38 -1.83", "Si -0.43 1.72 1.11", "Si 1.28 -1.24 1.11"]}, "Bader_charges_and_volumes_in_HSE06": "H -0.06 e and 2.8 Å³; C -1.29 e and 11.4 Å³; C -1.12 e and 9.6 Å³; the perfect host's C -2.87 e and 16.3 Å³; the perfect host's Si +2.87 e and 4.3 Å³", "elastic_dipole_eV": {"HSE06": [22.9, 17.8, 16.7, 4.1, 7.1, 4.4], "DD-r²SCAN": [23.5, 18.1, 17.1, 4.2, 7.4, 4.7], "r²SCAN": [23.3, 17.9, 16.8, 4.2, 7.3, 4.6]}, "relaxation_volume_Å3": {"HSE06": 13.2, "DD-r²SCAN": 13.3, "r²SCAN": 13.6}, "relaxation_volume_with_the_Fermi_level_at_the_conduction_band_Å3": {"HSE06": 13.6, "DD-r²SCAN": 13.8, "r²SCAN": 14.0}, "slopes_of_the_formation_energy": {"meV_per_%_of_biaxial_strain": {"(0 0 1)": {"HSE06": -374, "DD-r²SCAN": -385, "r²SCAN": -382}}, "meV_per_%_of_strain_under_uniaxial_stress": {"[1 0 0], [1 1 0]": {"HSE06": -179, "DD-r²SCAN": -186, "r²SCAN": -185}, "[0 1 0]": {"HSE06": -86, "DD-r²SCAN": -88, "r²SCAN": -88}}}}, {"charge": 0, "net_spin_μB": 1, "structure_in_HSE06": {"point_group_within_0.04_Å": "m", "in_words": "One H lies between the sites, with 1 C at 1.09 Å. One C has 1 C at 1.40 Å and 2 Si at 1.76 to 1.78 Å, and lies 0.66 Å from a site of C, which in the perfect crystal has 4 neighbours at a mean 1.88 Å. One C has 1 H at 1.09 Å, 1 C at 1.40 Å and 2 Si at 1.81 Å, and lies 0.78 Å from a site of C, which in the perfect crystal has 4 neighbours at a mean 1.88 Å. The largest moments, in μB, are 0.43 on C.", "nearest_atoms_Å": ["C -0.96 -0.55 -0.05", "C 0.17 0.10 0.45", "H 0.78 0.45 -0.39", "Si -2.22 -1.28 0.94", "Si -0.63 -0.37 -1.79", "Si -0.38 1.70 1.07", "Si 1.29 -1.18 1.07"]}, "Bader_charges_and_volumes_in_HSE06": "H -0.09 e and 2.9 Å³; C -1.57 e and 12.0 Å³; C -1.35 e and 10.0 Å³", "elastic_dipole_eV": {"HSE06": [26.4, 17.3, 18.4, 4.0, 6.9, 7.9], "DD-r²SCAN": [27.3, 17.8, 18.8, 4.2, 7.2, 8.2], "r²SCAN": [26.7, 17.4, 18.3, 4.1, 7.1, 8.1]}, "relaxation_volume_Å3": {"HSE06": 14.3, "DD-r²SCAN": 14.5, "r²SCAN": 14.7}, "slopes_of_the_formation_energy": {"meV_per_%_of_biaxial_strain": {"(0 0 1)": {"HSE06": -401, "DD-r²SCAN": -416, "r²SCAN": -408}}, "meV_per_%_of_strain_under_uniaxial_stress": {"[1 0 0], [1 1 0]": {"HSE06": -214, "DD-r²SCAN": -223, "r²SCAN": -219}, "[0 1 0]": {"HSE06": -48, "DD-r²SCAN": -52, "r²SCAN": -51}}}}, {"charge": -1, "net_spin_μB": 0, "structure_in_HSE06": {"point_group_within_0.1_Å": "1", "in_words": "One H lies between the sites, with 1 C at 1.09 Å. One C has 1 C at 1.46 Å and 3 Si at 1.76 to 1.94 Å, and lies 0.62 Å from a site of C, which in the perfect crystal has 4 neighbours at a mean 1.88 Å. One C lies between the sites, with 1 H at 1.09 Å, 1 C at 1.46 Å and 2 Si at 1.73 to 1.85 Å. The host's other largest moves are Si by 0.37 Å.", "nearest_atoms_Å": ["C -1.12 -0.20 0.05", "C 0.29 -0.10 0.40", "H 0.83 0.31 -0.45", "Si 1.29 -1.37 1.02", "Si -2.25 -1.27 0.89", "Si -0.72 -0.35 -1.71", "Si -0.58 1.45 0.90"]}, "Bader_charges_and_volumes_in_HSE06": "H -0.12 e and 2.8 Å³; C -2.08 e and 12.7 Å³; C -1.38 e and 9.8 Å³", "elastic_dipole_eV": {"HSE06": [25.9, 20.1, 12.6, -1.8, 5.7, -2.6], "DD-r²SCAN": [27.2, 20.4, 13.0, -1.8, 6.0, -2.3], "r²SCAN": [26.6, 19.7, 12.8, -1.8, 6.0, -1.9]}, "relaxation_volume_Å3": {"HSE06": 13.4, "DD-r²SCAN": 13.8, "r²SCAN": 13.9}, "relaxation_volume_with_the_Fermi_level_at_the_conduction_band_Å3": {"HSE06": 13.1, "DD-r²SCAN": 13.3, "r²SCAN": 13.5}, "slopes_of_the_formation_energy": {"meV_per_%_of_biaxial_strain": {"(0 0 1)": {"HSE06": -435, "DD-r²SCAN": -453, "r²SCAN": -441}}, "meV_per_%_of_strain_under_uniaxial_stress": {"[1 0 0]": {"HSE06": -208, "DD-r²SCAN": -221, "r²SCAN": -218}, "[1 1 0]": {"HSE06": -128, "DD-r²SCAN": -136, "r²SCAN": -136}, "[0 1 0]": {"HSE06": -181, "DD-r²SCAN": -184, "r²SCAN": -176}}}}], "levels": [{"transition": "(+1/0)", "above_the_valence_band_eV": {"HSE06": 1.3, "DD-r²SCAN": 1.36, "r²SCAN": 0.89}, "growth_of_its_distance_from_the_valence_band_meV_per_GPa": {"HSE06": 7, "DD-r²SCAN": 7, "r²SCAN": 6}, "growth_of_its_distance_from_the_conduction_band_meV_per_GPa": {"HSE06": -4, "DD-r²SCAN": -4, "r²SCAN": -4}}, {"transition": "(0/-1)", "above_the_valence_band_eV": {"HSE06": 2.6, "DD-r²SCAN": 2.83, "r²SCAN": 2.24}, "growth_of_its_distance_from_the_valence_band_meV_per_GPa": {"HSE06": -5, "DD-r²SCAN": -5, "r²SCAN": -5}, "growth_of_its_distance_from_the_conduction_band_meV_per_GPa": {"HSE06": 7, "DD-r²SCAN": 8, "r²SCAN": 7}}], "agreement_of_the_methods": "Each of the defect's volumes and slopes has 3 methods. Of the 19 that aren't close to zero, they agree on every sign, and their range is a median 4% of the largest size. They agree on the order of the charges' volumes.", "series_in_HSE06": {"hydrostatic_pressure": {"volume_change_%": [-1.5, 0.0, 1.5], "pressure_GPa": [3.6, 0.0, -3.38], "band_gap_eV": [3.153, 3.146, 3.138], "charge_+1": {"change_in_formation_energy_meV": [291, 0, -282], "the_same_at_the_conduction_band_meV": [298, 0, -291], "mean_distance_from_H_to_its_1_nearest_C_Å": [1.089, 1.09, 1.091], "mean_distance_from_C_to_its_1_nearest_C_Å": [1.333, 1.336, 1.339], "mean_distance_from_C_to_its_1_nearest_H_Å": [1.089, 1.09, 1.091]}, "charge_0": {"change_in_formation_energy_meV": [315, 0, -306], "mean_distance_from_H_to_its_1_nearest_C_Å": [1.093, 1.094, 1.095], "mean_distance_from_C_to_its_1_nearest_C_Å": [1.392, 1.396, 1.4], "mean_distance_from_C_to_its_1_nearest_H_Å": [1.093, 1.094, 1.095]}, "charge_-1": {"change_in_formation_energy_meV": [296, 0, -289], "mean_distance_from_H_to_its_1_nearest_C_Å": [1.086, 1.087, 1.088], "mean_distance_from_C_to_its_1_nearest_C_Å": [1.459, 1.462, 1.466], "mean_distance_from_C_to_its_1_nearest_H_Å": [1.086, 1.087, 1.088]}, "(+1/0)_above_the_valence_band_eV": [1.325, 1.301, 1.278], "(0/-1)_above_the_valence_band_eV": [2.578, 2.597, 2.614]}, "biaxial_strain_on_(0 0 1)": {"strain_%": [-2.0, -1.0, 0.0, 1.0, 2.0], "stress_GPa": [-13.7, -6.58, 0.0, 6.06, 11.62], "volume_change_per_unit_strain": 1.8, "band_gap_eV": [2.986, 3.073, 3.146, 3.145, 3.042], "rise_of_the_valence_top_beyond_its_mean_slope_meV": [13, 3, 0, 64, 161], "charge_+1": {"change_in_formation_energy_meV": [783, 382, 0, -304, -563], "the_same_at_the_conduction_band_meV": [623, 309, 0, -305, -667], "mean_distance_from_H_to_its_1_nearest_C_Å": [1.086, 1.088, 1.09, 1.093, 1.095], "mean_distance_from_C_to_its_1_nearest_C_Å": [1.327, 1.332, 1.336, 1.34, 1.344], "mean_distance_from_C_to_its_1_nearest_H_Å": [1.086, 1.088, 1.09, 1.093, 1.095]}, "charge_0": {"change_in_formation_energy_meV": [828, 408, 0, -394, -773], "mean_distance_from_H_to_its_1_nearest_C_Å": [1.09, 1.092, 1.094, 1.096, 1.098], "mean_distance_from_C_to_its_1_nearest_C_Å": [1.385, 1.39, 1.396, 1.402, 1.407], "mean_distance_from_C_to_its_1_nearest_H_Å": [1.09, 1.092, 1.094, 1.096, 1.098]}, "charge_-1": {"change_in_formation_energy_meV": [891, 441, 0, -490, -995], "mean_distance_from_H_to_its_1_nearest_C_Å": [1.083, 1.085, 1.087, 1.089, 1.091], "mean_distance_from_C_to_its_1_nearest_C_Å": [1.449, 1.455, 1.462, 1.469, 1.476], "mean_distance_from_C_to_its_1_nearest_H_Å": [1.083, 1.085, 1.087, 1.089, 1.091]}, "(+1/0)_above_the_valence_band_eV": [1.346, 1.326, 1.301, 1.212, 1.091], "(0/-1)_above_the_valence_band_eV": [2.66, 2.63, 2.597, 2.502, 2.376]}, "uniaxial_stress_along_[1 0 0]_unless_another_is_named": {"strain_%": [-1.0, 0.0, 1.0], "stress_GPa": [-5.12, 0.0, 4.87], "volume_change_per_unit_strain": 0.71, "band_gap_eV": [3.04, 3.146, 3.069], "rise_of_the_valence_top_beyond_its_mean_slope_meV": [55, 0, 50], "charge_+1": {"direction": ["[0 1 0]", null, "[1 0 0]"], "change_in_formation_energy_meV": [138, 0, -136], "the_same_at_the_conduction_band_meV": [32, 0, -213], "mean_distance_from_H_to_its_1_nearest_C_Å": [1.09, 1.09, 1.091], "mean_distance_from_C_to_its_1_nearest_C_Å": [1.335, 1.336, 1.338], "mean_distance_from_C_to_its_1_nearest_H_Å": [1.09, 1.09, 1.091]}, "charge_0": {"direction": ["[0 1 0]", null, "[1 0 0]"], "change_in_formation_energy_meV": [47, 0, -213], "mean_distance_from_H_to_its_1_nearest_C_Å": [1.093, 1.094, 1.095], "mean_distance_from_C_to_its_1_nearest_C_Å": [1.394, 1.396, 1.398], "mean_distance_from_C_to_its_1_nearest_H_Å": [1.093, 1.094, 1.095]}, "charge_-1": {"direction": ["[1 1 0]", null, "[1 0 0]"], "change_in_formation_energy_meV": [66, 0, -254], "mean_distance_from_H_to_its_1_nearest_C_Å": [1.086, 1.087, 1.087], "mean_distance_from_C_to_its_1_nearest_C_Å": [1.46, 1.462, 1.466], "mean_distance_from_C_to_its_1_nearest_H_Å": [1.086, 1.087, 1.087]}, "(+1/0)_above_the_valence_band_eV": [1.21, 1.301, 1.224], "(0/-1)_above_the_valence_band_eV": [2.616, 2.597, 2.556]}}, "run_times": ["HSE06 relaxation and search for lower states of the perfect supercell, in the DFT code (400 atoms): 40 s on one H200.", "HSE06 relaxation and search for lower states, in the DFT code, 3 runs (402 atoms): 41 to 66 s each on one H100.", "HSE06 relaxations and searches for lower states under strain of the perfect supercell, in the DFT code, 3 runs (400 atoms): 72 to 78 s each on one H200.", "HSE06 relaxations and searches for lower states under strain of the perfect supercell, in the DFT code, 2 runs (400 atoms): 73 to 140 s each on one H100.", "HSE06 relaxations and searches for lower states under strain, in the DFT code, 3 runs (402 atoms): 278 to 354 s each on one H100.", "DD-r²SCAN relaxation and search for lower states of the perfect supercell, in the DFT code (400 atoms): 55 s on one H200.", "DD-r²SCAN relaxation and search for lower states, in the DFT code, 3 runs (402 atoms): 51 to 69 s each on one H100.", "r²SCAN relaxation and search for lower states of the perfect supercell, in the DFT code (400 atoms): 135 s on 16 vCPUs (AMD EPYC).", "r²SCAN relaxation and search for lower states, in the DFT code, 3 runs (402 atoms): 144 to 473 s each on 16 vCPUs (AMD EPYC, Intel Xeon)."]}